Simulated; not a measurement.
{"material": "R-3m GeSb₂Te₄(0001) on F-43m AlP(110)", "family": "junctions of semiconductors and insulators", "design": {"substrate": "AlP", "film": "GeSb2Te4", "fit": 1}, "method": "One abrupt interface between two stoichiometric slabs in vacuum, at 0 K, with the film strained to the substrate. Indices are on the axes of each space group's standard setting. Each crystal was relaxed beforehand in r²SCAN+rVV10 in VASP. The learned potential PET-MAD ranked its faces and endings, and with D3 chose the arrangement, and but for magnetic metals and some other magnets set the film's thinning and inner displacements and each slab's far face, which DFT holds as they are. r²SCAN+rVV10 in our DFT code (PAW, 480 eV, dipole correction) relaxed up to 6 Å on each side of the interface, and the same atoms of each slab alone, for up to three pairs of endings. The values are those of the pair with the highest work of separation less the cost of its two cuts, which is the potential's less what the bare slabs gain in DFT. Band edges are those of the unstrained bulk crystals in HSE06, plus any spin–orbit shift, lined up by the atoms' potentials in each slab's middle, and followed to the interface along any field there. The spin–orbit shifts of GeSb₂Te₄ are HSE06's own, on that build. They're how far the whole zone's edges move, against the mean potential, when the coupling is turned on.", "check_against_measurements": {"summary": "The valence offsets were compared with published measurements on 103 pairs, whatever face was measured, and the conduction offsets on 40, many of them derived from measured gaps. They were 0.91 and 0.93 eV off (root mean square). Half of the valence offsets were within 0.38 eV, but 19 missed by over 1 eV, and the worst by 3.9 eV. Sorted afterwards, those with a face that is said to be made neutral by a partly filled plane, or with a warning of a field, did no better than predicting no change, and those with a gap of over 6 eV were about 1.2 eV off. The work and the dipole are unchecked. About a fifth of the library was added after this comparison: most of its magnets, ordered alloys and semimetals, every crystal of over 24 atoms, and those with Pr, Nd or a noble gas.", "properties": {"valence offset": {"bar": "missed, with a mean error in a change of 0.92 eV, against a bar of 0.35 and 1.76 for predicting no change", "least_change_taken_as_resolved": "0.95 eV"}, "conduction offset": {"bar": "missed, with a mean error in a change of 0.70 eV, against a bar of 0.35 and 1.42 for predicting no change", "least_change_taken_as_resolved": "0.95 eV"}}}, "known_limit": "Our DFT code often warns that a k-mesh, which is shifted off Γ, lacks the crystal's symmetry. For 107 bulk crystals with that warning, the HSE06 gaps were within 0.1 eV of VASP's. Its effect on the slabs is untested.", "warnings": ["GeSb₂Te₄ is a small ordered cell, which stands for a crystal whose mixed atoms are usually disordered. Its gap and band edges may differ from a random one's by a few tenths of an eV.", "Nothing tests how far the two crystals would react in time, or whether this interface could be grown. Other faces, endings or oxygen contents can give very different values."], "caution": "Some of these results are doubtful; see the notes after them.", "substrate": {"formula": "AlP", "space_group": "F-43m", "lattice_lengths_A": [5.464, 5.464, 5.464], "face": "(110)", "cells_in_the_ending": 1, "outer_planes_before_relaxing": "AlP, AlP at 1.9 Å", "on_the_relaxed_bare_face": "each element's outermost atom lies at a depth of 0.0 Å for P and 0.6 Å for Al", "hse06_gap_eV": 2.27, "r2scan_rvv10_gap_without_spin_orbit_coupling_eV": 1.86, "spin_orbit_coupling_included": false, "bare_ionisation_energy_eV": 6.29, "bare_electron_affinity_eV": 4.02}, "film": {"formula": "GeSb2Te4", "space_group": "R-3m", "lattice_lengths_A": [4.26, 4.26, 41.25], "face": "(0001)", "cells_in_the_ending": 1, "outer_planes_before_relaxing": "Te, Sb at 1.7 Å", "on_the_relaxed_bare_face": "each element's outermost atom lies at a depth of 0.0 Å for Te, 1.6 Å for Sb and 5.2 Å for Ge", "note": "The lattice lengths are the unstrained crystal's, and the bare levels the strained film's.", "hse06_gap_eV": 0.12, "r2scan_rvv10_gap_without_spin_orbit_coupling_eV": 0.31, "spin_orbit_coupling_included": true, "bare_ionisation_energy_eV": 4.72, "bare_electron_affinity_eV": 4.6}, "fit": "5 cells of GeSb₂Te₄(0001) on 4 of AlP(110), with [10-10] along [1-10], in 84.4 Å² and 150 atoms; the film is strained by +4.7% and +2.6% in the plane and −4.5% along its normal", "values": {"valence_offset_eV": 1.02, "conduction_offset_eV": -1.12, "work_of_separation_J_per_m2": 0.34, "shortest_distance_across_A": 2.9, "interface_dipole_eV": -0.55, "alignment": "straddling (type I), with the lower conduction edge in GeSb₂Te₄ and the higher valence edge in GeSb₂Te₄"}, "standard_errors": {}, "definitions": {"valence_offset_eV": "The film's valence edge less the substrate's.", "conduction_offset_eV": "The film's conduction edge less the substrate's.", "work_of_separation_J_per_m2": "The energy to part the interface into two relaxed slabs, with the film still strained.", "shortest_distance_across_A": "The shortest distance between an atom of the substrate and one of the film.", "interface_dipole_eV": "How far joining raises the film's levels against the substrate's, from where a common vacuum level puts them."}, "search": ["the learned potential PET-MAD, with D3's dispersion, relaxed 32 placings, and has a work of separation of 0.34 J/m² for this one", "AlP ends, before relaxing and in one cell of its face, in AlP, AlP at 1.9 Å", "GeSb₂Te₄ ends, before relaxing and in one cell of its face, in Te, Sb at 1.7 Å"], "other_endings": [], "bonding": "shortest distance across 2.90 Å (Te–Al, the film's atom first); contacts within 1.17 times their covalent radii and 0.7 Å of both atoms' shortest: Te–Al 2.4 per nm² at 2.90–2.98 Å", "structure": {"cell_A": [[-7.727, 0.0, 0.0], [-3.863, -10.927, 0.0], [0.0, 0.0, 57.6]], "symbols": "Al P Al P Al P Al P Al P Al P Al P Al P Al P Al P Al P Al P Al P Al P Al P Al P Al P Al P Al P Al P Al P Al P Al P Al P Al P Al P Al P Al P Al P Al P Al P Al P Al P Al P Al P Al P Al P Al P Al P Al P Te Sb Te Ge Te Sb Te Te Sb Te Ge Te Sb Te Te Sb Te Ge Te Sb Te Te Sb Te Ge Te Sb Te Te Sb Te Ge Te Sb Te Te Sb Te Ge Te Sb Te Te Sb Te Ge Te Sb Te Te Sb Te Ge Te Sb Te Te Sb Te Ge Te Sb Te Te Sb Te Ge Te Sb Te", "substrate_atoms": 80, "positions_from_the_learned_potential_A": [[-5.8, -3.14, 7.62], [-7.73, -4.24, 7.02], [-7.73, -5.46, 9.04], [-5.8, -1.36, 9.13], [-5.79, -2.75, 11.07], [-7.73, -4.12, 11.03], [-7.73, -5.46, 12.98], [-5.8, -1.37, 12.98], [-5.8, -2.73, 14.91], [-7.73, -4.1, 14.91], [-7.73, -5.46, 16.84], [-5.8, -1.37, 16.84], [-5.8, -2.73, 18.77], [-7.73, -4.1, 18.77], [-7.72, -5.46, 20.71], [-5.8, -1.39, 20.71], [-5.81, -2.72, 22.69], [-7.73, -4.12, 22.68], [-7.74, -5.86, 24.26], [-5.81, -1.42, 24.62], [-1.94, -3.14, 7.62], [-3.87, -4.24, 7.02], [-3.86, -5.46, 9.04], [-1.93, -1.36, 9.13], [-1.93, -2.75, 11.07], [-3.86, -4.12, 11.03], [-3.86, -5.46, 12.98], [-1.93, -1.37, 12.98], [-1.93, -2.73, 14.91], [-3.86, -4.1, 14.91], [-3.86, -5.46, 16.84], [-1.93, -1.37, 16.84], [-1.93, -2.73, 18.77], [-3.86, -4.1, 18.77], [-3.86, -5.45, 20.72], [-1.94, -1.39, 20.71], [-1.91, -2.71, 22.7], [-3.86, -4.07, 22.66], [-3.88, -5.65, 24.4], [-1.88, -1.42, 24.65], [-5.8, -8.6, 7.62], [-7.73, -9.7, 7.02], [-7.73, -10.92, 9.04], [-5.8, -6.83, 9.13], [-5.79, -8.21, 11.07], [-7.73, -9.59, 11.03], [-3.86, 0.0, 12.98], [-5.8, -6.83, 12.98], [-5.8, -8.2, 14.91], [-7.73, -9.56, 14.91], [-3.86, 0.0, 16.84], [-5.8, -6.83, 16.84], [-5.8, -8.2, 18.77], [-7.73, -9.56, 18.77], [-3.87, -0.01, 20.7], [-5.79, -6.82, 20.69], [-5.77, -8.2, 22.62], [-7.73, -9.54, 22.62], [-3.85, -0.24, 24.33], [-5.76, -7.0, 24.61], [-9.66, -8.6, 7.62], [-3.87, -9.7, 7.02], [-3.86, -10.92, 9.04], [-9.66, -6.83, 9.13], [-9.66, -8.21, 11.07], [-3.86, -9.59, 11.03], [0.0, 0.0, 12.98], [-9.66, -6.83, 12.98], [-9.66, -8.2, 14.91], [-3.86, -9.56, 14.91], [0.0, 0.0, 16.84], [-9.66, -6.83, 16.84], [-9.66, -8.2, 18.77], [-3.86, -9.56, 18.77], [-7.73, -0.04, 20.68], [-9.66, -6.82, 20.69], [-9.68, -8.2, 22.62], [-3.86, -9.56, 22.57], [-7.7, -0.05, 24.44], [-9.73, -7.0, 24.62], [-9.09, -8.69, 50.58], [-7.79, -10.87, 48.96], [-6.48, -8.69, 47.01], [-9.02, -8.68, 45.39], [-7.73, -10.87, 43.74], [-10.3, -10.87, 41.81], [-9.0, -8.69, 40.19], [-7.75, -10.87, 37.46], [-6.46, -8.69, 35.84], [-9.02, -8.69, 33.91], [-7.73, -10.87, 32.26], [-10.17, -10.88, 30.55], [-9.01, -8.72, 28.65], [-7.59, -10.74, 27.12], [-5.23, -10.87, 50.58], [-7.79, -2.13, 48.96], [-10.34, -10.88, 47.01], [-5.16, -10.87, 45.39], [-7.73, -2.13, 43.74], [-2.57, -2.13, 41.81], [-5.14, -10.87, 40.19], [-7.75, -2.13, 37.46], [-10.32, -10.87, 35.84], [-5.16, -10.87, 33.91], [-7.73, -2.12, 32.26], [-2.61, -2.11, 30.75], [-5.01, -10.89, 28.58], [-7.64, -2.29, 27.13], [-9.09, -4.32, 50.58], [-7.79, -6.5, 48.96], [-6.48, -4.32, 47.01], [-9.02, -4.31, 45.39], [-7.73, -6.5, 43.74], [-2.57, -6.5, 41.81], [-9.0, -4.32, 40.19], [-7.75, -6.5, 37.46], [-6.46, -4.31, 35.84], [-9.02, -4.32, 33.91], [-7.73, -6.5, 32.26], [-2.6, -6.51, 30.7], [-9.04, -4.28, 28.77], [-7.66, -6.28, 27.17], [-5.23, -2.13, 50.58], [-3.93, -4.31, 48.96], [-2.62, -2.13, 47.01], [-5.16, -2.12, 45.39], [-3.87, -4.32, 43.74], [-6.43, -4.31, 41.81], [-5.14, -2.13, 40.19], [-3.88, -4.32, 37.46], [-2.59, -2.13, 35.84], [-5.16, -2.13, 33.91], [-3.87, -4.31, 32.26], [-6.27, -4.37, 30.51], [-5.17, -2.09, 28.71], [-3.77, -4.3, 26.96], [-5.23, -6.5, 50.58], [-3.93, -8.68, 48.96], [-2.62, -6.5, 47.01], [-5.16, -6.5, 45.39], [-3.87, -8.69, 43.74], [-6.43, -8.68, 41.81], [-5.14, -6.5, 40.19], [-3.88, -8.69, 37.46], [-2.59, -6.5, 35.84], [-5.16, -6.5, 33.91], [-3.87, -8.68, 32.26], [-6.48, -8.68, 30.55], [-5.13, -6.37, 28.65], [-3.7, -9.14, 26.7]], "relaxed_positions_A": [[-5.8, -3.14, 7.62], [-7.73, -4.24, 7.02], [-7.73, -5.46, 9.04], [-5.8, -1.36, 9.13], [-5.79, -2.75, 11.07], [-7.73, -4.12, 11.03], [-7.73, -5.46, 12.98], [-5.8, -1.37, 12.98], [-5.8, -2.73, 14.91], [-7.73, -4.1, 14.91], [-7.73, -5.46, 16.84], [-5.8, -1.37, 16.84], [-5.8, -2.73, 18.77], [-7.73, -4.1, 18.77], [-7.72, -5.47, 20.7], [-5.79, -1.39, 20.72], [-5.79, -2.72, 22.69], [-7.72, -4.1, 22.66], [-7.71, -5.84, 24.22], [-5.79, -1.47, 24.67], [-1.94, -3.14, 7.62], [-3.87, -4.24, 7.02], [-3.86, -5.46, 9.04], [-1.93, -1.36, 9.13], [-1.93, -2.75, 11.07], [-3.86, -4.12, 11.03], [-3.86, -5.46, 12.98], [-1.93, -1.37, 12.98], [-1.93, -2.73, 14.91], [-3.86, -4.1, 14.91], [-3.86, -5.46, 16.84], [-1.93, -1.37, 16.84], [-1.93, -2.73, 18.77], [-3.86, -4.1, 18.77], [-3.86, -5.46, 20.71], [-1.93, -1.39, 20.72], [-1.93, -2.73, 22.69], [-3.86, -4.1, 22.67], [-3.85, -5.67, 24.42], [-1.91, -1.48, 24.68], [-5.8, -8.6, 7.62], [-7.73, -9.7, 7.02], [-7.73, -10.92, 9.04], [-5.8, -6.83, 9.13], [-5.79, -8.21, 11.07], [-7.73, -9.59, 11.03], [-3.86, 0.0, 12.98], [-5.8, -6.83, 12.98], [-5.8, -8.2, 14.91], [-7.73, -9.56, 14.91], [-3.86, 0.0, 16.84], [-5.8, -6.83, 16.84], [-5.8, -8.2, 18.77], [-7.73, -9.56, 18.77], [-3.86, -0.0, 20.71], [-5.79, -6.83, 20.7], [-5.78, -8.18, 22.66], [-7.72, -9.54, 22.65], [-3.85, -0.23, 24.36], [-5.75, -6.99, 24.67], [-9.66, -8.6, 7.62], [-3.87, -9.7, 7.02], [-3.86, -10.92, 9.04], [-9.66, -6.83, 9.13], [-9.66, -8.21, 11.07], [-3.86, -9.59, 11.03], [0.0, 0.0, 12.98], [-9.66, -6.83, 12.98], [-9.66, -8.2, 14.91], [-3.86, -9.56, 14.91], [0.0, 0.0, 16.84], [-9.66, -6.83, 16.84], [-9.66, -8.2, 18.77], [-3.86, -9.56, 18.77], [-7.72, -0.03, 20.67], [-9.66, -6.84, 20.71], [-9.66, -8.18, 22.67], [-3.86, -9.55, 22.58], [-7.72, -0.32, 24.14], [-9.68, -6.98, 24.68], [-9.07, -8.66, 50.74], [-7.77, -10.84, 49.12], [-6.46, -8.66, 47.17], [-9.0, -8.65, 45.55], [-7.71, -10.85, 43.9], [-10.28, -10.84, 41.97], [-8.98, -8.66, 40.35], [-7.73, -10.85, 37.62], [-6.44, -8.66, 36.0], [-9.0, -8.66, 34.07], [-7.72, -10.84, 32.42], [-10.24, -10.89, 30.75], [-9.07, -8.62, 28.84], [-7.66, -10.67, 27.22], [-5.21, -10.85, 50.74], [-7.77, -2.1, 49.12], [-10.32, -10.85, 47.17], [-5.14, -10.84, 45.55], [-7.71, -2.1, 43.9], [-2.55, -2.1, 41.97], [-5.12, -10.85, 40.35], [-7.73, -2.1, 37.62], [-10.3, -10.84, 36.0], [-5.14, -10.85, 34.07], [-7.72, -2.1, 32.42], [-2.56, -2.08, 30.88], [-5.11, -10.79, 28.83], [-7.71, -2.21, 27.26], [-9.07, -4.29, 50.74], [-7.77, -6.47, 49.12], [-6.46, -4.29, 47.17], [-9.0, -4.28, 45.55], [-7.71, -6.48, 43.9], [-2.55, -6.47, 41.97], [-8.98, -4.29, 40.35], [-7.73, -6.48, 37.62], [-6.44, -4.29, 36.0], [-9.0, -4.29, 34.07], [-7.72, -6.47, 32.42], [-2.57, -6.51, 30.85], [-9.04, -4.26, 28.91], [-7.68, -6.35, 27.34], [-5.21, -2.1, 50.74], [-3.91, -4.28, 49.12], [-2.6, -2.11, 47.17], [-5.14, -2.1, 45.55], [-3.85, -4.29, 43.9], [-6.41, -4.28, 41.97], [-5.12, -2.1, 40.35], [-3.86, -4.29, 37.62], [-2.57, -2.1, 36.0], [-5.14, -2.11, 34.07], [-3.85, -4.28, 32.42], [-6.36, -4.27, 30.73], [-5.24, -2.09, 28.86], [-3.8, -4.33, 27.08], [-5.21, -6.48, 50.74], [-3.91, -8.65, 49.12], [-2.6, -6.48, 47.17], [-5.14, -6.47, 45.55], [-3.85, -8.66, 43.9], [-6.41, -8.66, 41.97], [-5.12, -6.48, 40.35], [-3.86, -8.66, 37.62], [-2.57, -6.47, 36.0], [-5.14, -6.48, 34.07], [-3.85, -8.65, 32.42], [-6.36, -8.65, 30.8], [-5.1, -6.43, 28.8], [-3.77, -8.75, 27.13]], "largest_force_eV_per_A": 0.038}, "notes_on_the_results": {"warnings": ["Spin–orbit coupling may close or invert GeSb₂Te₄'s gap, so its edges may be out by a few tenths of an eV.", "The comparison with measurements had no search of the whole zone, and took every spin–orbit shift from r²SCAN, so it doesn't test how the edges of GeSb₂Te₄ are found here."]}, "run_times": ["structure search with the learned potential PET-MAD and D3 (150 atoms): 257 s on 16 vCPUs (AMD EPYC).", "r²SCAN+rVV10 potentials and edges of a bulk crystal in our DFT code, 2 runs (2 to 7 atoms): 12 to 18 s each on 16 vCPUs (AMD EPYC, Intel Xeon).", "HSE06 band edges of a bulk crystal in our DFT code, 2 runs (2 to 7 atoms): 4 to 31 s each on 16 vCPUs (AMD EPYC).", "r²SCAN+rVV10 relaxation of a slab in our DFT code, 3 runs (70 to 150 atoms): 36 to 349 s each on 16 vCPUs (AMD EPYC, Intel Xeon).", "r²SCAN+rVV10 single point of a slab in our DFT code, 3 runs (70 to 150 atoms): 38 to 219 s each on 16 vCPUs (AMD EPYC).", "HSE06 band edges of AlP, at listed points and over the zone, in our DFT code (2 atoms): 7 s on 16 vCPUs (Intel Xeon).", "HSE06 band edges of GeSb₂Te₄, at listed points and over the zone, in our DFT code (7 atoms): 35 s on 16 vCPUs (Intel Xeon).", "HSE06 band edges of GeSb₂Te₄ over the zone, without and with spin–orbit coupling, each started from r²SCAN, in our DFT code (7 atoms): 131 s on 16 vCPUs (Intel Xeon)."]}